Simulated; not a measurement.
{"formula": "RaPH", "space_group": "R3m", "property": "phonon spectrum", "method": {"name": "harmonic phonons by finite displacements in r²SCAN+rVV10", "program": "The DFT code for the forces and phonopy 4.13 for the interpolation, with our own scripts for the force constants and sums", "known_error": "In our tests of r²SCAN on insulators without moments, the highest optical frequency at Γ, without any longitudinal shift, was typically 1.3% from the measured one (91 crystals) and the entropy at 298 K 1.2% (62), with nine in ten within about 6 and 4%, but one soft polar mode was 30% too low."}, "notes": ["The force constants are from frozen waves at 8 distinct wavevectors, on a superlattice that is at least 13 Å across.", "The LO–TO splitting is from Born charges and ε∞ found by perturbation theory with r²SCAN.", "The optical frequencies at Γ are without the shift of the longitudinal modes.", "The sums over the modes are given whether or not the crystal survives to each temperature, and leave out anharmonicity and thermal expansion.", "An instability between the calculated wavevectors could be missed, as could a weak one to a uniform strain.", "The Debye temperature is that of a Debye spectrum with the same mean frequency, and can lie far from the usual one, which rests on the sound waves.", "The dispersion's lines are in the reciprocal axes of the conventional cell, and run from Γ up to the wave that doubles the primitive cell. A point with * is interpolated, which is least sure for the lowest branches, and can make a real mode imaginary. At ζ = 0 the longitudinal modes have their shift for that direction.", "Wavevectors q are in the reciprocal axes of the conventional cell.", "The vibrations are calculated without spin–orbit coupling, which can shift them with such heavy atoms.", "The remaining notes are on the crystal's structure and ground state.", "Nearly all the compounds of Ra from which the hull is built are copies of like elements' compounds, so a missing competing phase is likelier than usual.", "The gap in r²SCAN+rVV10 is typically 20 to 30% too narrow, by our tests."], "structure": {"cell": {"a": 5.066, "c": 10.81}, "sites": [["Ra", "3a", 0, 0, 0], ["P", "3a", 0, 0, 0.4957], ["H", "3a", 0, 0, 0.3622]], "relaxed_in": "r²SCAN+rVV10", "starting_structure": "a guess, made by putting other elements into another crystal's structure, with its cell estimated from like compounds, by learned potentials and a fit to DFT's volumes"}, "values": {"has_imaginary_modes": false, "highest_frequency_cm-1": 2210, "optical_frequencies_at_gamma_cm-1": [124, 140, 140, 507, 507, 2202], "highest_longitudinal_frequency_at_gamma_cm-1": 2209, "frequencies_at_zone_boundary_cm-1": {"q = (0, 1/2, 1)": [44, 45, 71, 138, 144, 161, 473, 524, 2206], "q = (1/2, 0, 1/2)": [50, 51, 89, 150, 156, 192, 488, 506, 2205], "q = (0, 0, 3/2)": [57, 57, 85, 144, 144, 201, 471, 471, 2210]}, "dispersion_cm-1": {"(ζ, 0, 0)": {"ζ = 0": [0, 0, 0, 124, 140, 209, 507, 509, 2202], "ζ = 3/8*": [42, 49, 76, 143, 151, 193, 496, 498, 2204], "ζ = 3/4": [49, 55, 77, 148, 149, 186, 484, 488, 2208], "ζ = 9/8*": [46, 51, 74, 142, 146, 193, 477, 489, 2210], "ζ = 3/2": [44, 45, 71, 138, 144, 161, 473, 524, 2206]}, "(ζ, ζ, 0)": {"ζ = 0": [0, 0, 0, 124, 140, 209, 507, 509, 2202], "ζ = 1/6*": [32, 42, 66, 136, 147, 199, 498, 504, 2203], "ζ = 1/4": [45, 52, 79, 144, 154, 188, 487, 505, 2204], "ζ = 1/3*": [51, 58, 76, 146, 157, 171, 479, 511, 2205], "ζ = 1/2": [44, 45, 71, 138, 144, 161, 473, 524, 2206]}, "(0, 0, ζ)": {"ζ = 0": [0, 0, 0, 140, 140, 203, 507, 507, 2209], "ζ = 3/8*": [22, 22, 33, 139, 139, 200, 503, 503, 2210], "ζ = 3/4*": [40, 40, 60, 141, 141, 198, 491, 491, 2210], "ζ = 9/8*": [52, 52, 79, 144, 144, 200, 477, 477, 2210], "ζ = 3/2": [57, 57, 85, 144, 144, 201, 471, 471, 2210]}}, "density_of_states": {"bin_width_cm-1": 200, "percent_of_modes": [66, 0, 22, 0, 0, 0, 0, 0, 0, 0, 0, 11]}, "mean_frequency_cm-1": 426, "mean_frequency_by_element_cm-1": {"Ra": 61, "P": 177, "H": 1042}, "debye_temperature_of_the_mean_frequency_K": 818, "widest_gap_cm-1": 1678, "branch_groups": [{"branches": 3, "range_cm-1": [0, 89], "kinetic_energy_percent": {"Ra": 96}}, {"branches": 3, "range_cm-1": [124, 209], "kinetic_energy_percent": {"P": 95}}, {"branches": 2, "range_cm-1": [471, 524], "kinetic_energy_percent": {"H": 99}}, {"branches": 1, "range_cm-1": [2202, 2210], "kinetic_energy_percent": {"H": 97}}], "zero_point_energy_meV_per_atom": 79.3, "vibrational_free_energy_meV_per_atom": {"50 K": 78, "100 K": 73, "200 K": 53, "298 K": 23, "600 K": -102, "1000 K": -322}, "vibrational_entropy_J_per_K_mol_atoms": {"50 K": 6.1, "100 K": 13.8, "200 K": 24.7, "298 K": 32.2, "600 K": 46.8, "1000 K": 58.3}, "isochoric_heat_capacity_J_per_K_mol_atoms": {"50 K": 8.6, "100 K": 13.6, "200 K": 17.8, "298 K": 19.7, "600 K": 21.8, "1000 K": 23.2}, "isochoric_specific_heat_at_298_K_J_per_g_K": 0.229, "mean_on_site_force_constant_N_per_m": {"Ra": 59, "P": 137, "H": 103}, "rms_displacement_along_one_axis_at_298_K_Å": {"Ra": 0.117, "P": 0.125, "H": 0.204}, "rms_displacement_along_one_axis_at_0_K_Å": {"Ra": 0.038, "P": 0.061, "H": 0.164}, "rms_displacement_by_axis_at_298_K_Å": {"Ra": {"c": 0.119, "perpendicular to c": 0.117}, "P": {"c": 0.124, "perpendicular to c": 0.125}, "H": {"c": 0.15, "perpendicular to c": 0.226}}}, "ground_state": {"method": "r²SCAN+rVV10", "program": "dft", "energy_above_hull_meV_per_atom": 0, "magnetic_order": "none"}, "notes_on_the_results": {"notes": ["The zone's boundary is listed only where a wave doubles the cell. The softest mode there has 90% of its kinetic energy on Ra, and moves the atoms mostly perpendicular to c."]}, "run_times": {"this_property": ["r²SCAN+rVV10 single point, 7 runs (3 atoms, 8×8×8 k-mesh): 40 s to 2.1 min each on 4 vCPUs (Intel Xeon), summing to 12 min.", "r²SCAN+rVV10 single point, 37 runs: from 31 s (6 atoms, 256 k-points) to 1.9 min (12 atoms, 128 k-points) on 16 vCPUs, summing to 47 min.", "r²SCAN DFPT permittivity and Born charges with their ground state (3 atoms, 7×7×7 k-mesh, 8×8×8 k-mesh for the field's response in a reduced basis, 12×12×12 k-mesh for the sum of the electric susceptibility): 1.8 min on 4 vCPUs (Intel Xeon).", "phonopy, phonon spectrum and thermal properties from given force constants (3 atoms): 2 s on 4 vCPUs (Intel Xeon).", "phonopy, phonon density of states from given force constants (3 atoms): 2 s on 4 vCPUs (Intel Xeon).", "phonopy, phonon dispersion from given force constants (3 atoms): 2 s on 4 vCPUs (Intel Xeon).", "Together these used 13 vCPU-hours."]}}